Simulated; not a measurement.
{"reaction": "Cu(hfac)(cod) + SiH4 → Cu(SiH3)(cod) + Hhfac", "what": "Silylation in the gas: the SiH3 of SiH4 takes the place of hfac on Cu, and that leaves with its H.", "abbreviations": {"cod": "1,5-cyclooctadiene, C8H12", "Hhfac": "hexafluoroacetylacetone (enol), C5H2O2F6", "hfac": "hexafluoroacetylacetonate, C5HO2F6"}, "about": "One reaction of two uncharged molecules in the gas. The first is a precursor for atomic layer or chemical vapour deposition, a fragment of one or the product of its earlier exchanges, and the other a co-reactant, etchant, by-product or radical that it may meet. Such reactions run where doses overlap, and are only analogues of those on a surface. The reaction was listed by rule, so the same pair may react faster in another way, and its molecules may never have been made. Each is taken as a monomer, though some, such as BH3 and many of Al's, dimerise. Formulas show which atoms are joined, and no multiple bonds.", "method": {"program": "PySCF 2.15.1, in Gaussian basis sets with density fitting. Elements beyond Kr have scalar-relativistic core potentials, and lighter ones no relativity.", "search": "The learned potential OrbMol-v2 searched each molecule's shapes, conformers and spins. It sought the path from random guesses with the bonds half made, and by drawing the free molecules together, and followed each saddle down on both sides. Isomers of one complex are taken to interconvert freely.", "structures": "The lowest few forms of each molecule and the lowest path's saddles were relaxed in ωB97X-D3(BJ), in def2-TZVP with def2-SVP on C and H. So were that path's intermediates, and the reactants' complex and the deepest one where the potential binds them by over 34 kJ/mol, in one whole spin. That functional also gave the harmonic vibrations (by finite differences), the dipoles, the Mayer bond orders and the Hirshfeld charges, whose free atoms are spherical, spin-restricted Hartree–Fock ones.", "energies": "Single points on those structures in def2-TZVPD, with no counterpoise correction. ωB97M-V is the main method, and each molecule has the spin that is lowest in it. Open shells are unrestricted, and so is a singlet saddle, pair's complex or molecule with a partly filled d shell, where ωB97X-D3(BJ) finds that lower. Those states were tested for stability only in that functional, from which the others start. The d⁰ molecules of Cr, Ru and Os were tested too, unless a doubt says otherwise, but are taken as open shells only where all four functionals prefer that by 8 kJ/mol or more, since exact exchange favours it. Other singlet molecules are restricted and untested. r²SCAN has no exact exchange, and usually puts barriers too low. Spin–orbit coupling is left out, but for the levels of free O, OH and halogen atoms, which are from separate first-order PBE0 runs in our DFT code.", "thermal_terms": "Ideal gases at 1 bar, of rigid rotors with unscaled harmonic vibrations, each in one conformer. The entropy of modes under about 100 cm⁻¹ is damped by Grimme's formula. All the methods share these terms.", "rates": "Transition-state theory from the free reactants over each saddle, with Eckart's tunnelling. That is in series with their meeting, as hard spheres 5 Å across, and with the products' parting, by detailed balance with such a meeting (or for a single product, with its falling apart at kT/h). They're forward rates, in the limit of high pressure, with any complex in a steady state. An error of 10 kJ/mol changes one eightfold at 300 °C. The shared entropies' error can be tenfold too, and isn't in the spread."}, "known_errors": ["Against measurements on small molecules, ωB97M-V missed three of our five marks. Its reaction enthalpies are off by 7 kJ/mol on average (8%) in 27 cases with no transition metal, which passed, and by 20 (24%) in 14 with one, which missed. Its 16 rates of abstraction are off threefold on average, which passed. Its 12 other rates are off twentyfold, and their changes between like cases by 106%, which missed. The worst are its only two of transition metals: Ti(NMe2)4 with NH3 is ten million times too slow, for no known reason, and Fe(CO)4 with H2, which changes spin, 20,000 times too fast. Its 20 activation energies are off by 7 kJ/mol (42%), which missed. In that order CCSD(T), which lacks that Ti case, is off by 6%, 16%, elevenfold, eightfold and 21%. Four more cases have no calculated rate. Nearly all the rates are of silanes and germanes, and none is of Mo, W, Ru, Rh or Ir, nor of an exchange between centres, a silylation, an addition to an oxo or a transfer of O.", "In 47 random cases with a rate, most of them small, a separate search from other random starts gave one over ten times higher in 1 (2%), by 300,000 times, and over ten times lower in 2.", "DFT refines only the potential's lowest saddle for a stage, unless that fails. "], "molecules": {"Cu(hfac)(cod)": {"spin": "singlet", "reacting_bonds": ["Cu–O 1.99 Å, order 0.40; summed over that group's 2 donor atoms, 0.80"], "charges_e": ["Cu +0.42"], "dipole_D": 5.46, "symmetry_number": 1}, "SiH4": {"spin": "singlet", "reacting_bonds": ["H–Si 1.48 Å, order 0.96"], "dipole_D": 0.0, "symmetry_number": 12}, "Cu(SiH3)(cod)": {"spin": "singlet", "reacting_bonds": ["Cu–Si 2.28 Å, order 0.99"], "charges_e": ["Cu +0.20"], "dipole_D": 8.07, "symmetry_number": 2}, "Hhfac": {"spin": "singlet", "reacting_bonds": ["H–O 0.99 Å, order 0.88"], "dipole_D": 0.63, "symmetry_number": 1}}, "reaction_enthalpy_at_298_K_kJ_mol": {"ωB97M-V": 144.2, "PW6B95-D3(BJ)": 141.6, "PBE0-D3(BJ)": 135.1, "r²SCAN-D4": 160.0, "range": "24.9 kJ/mol, 17% of their mean size", "signs": "agree"}, "of_which_zero_point_kJ_mol": 6.8, "reaction_entropy_at_298_K_J_mol_K": 74.9, "ωB97M-V_reaction_free_energy_at_1_bar_kJ_mol": {"100 °C": 116.3, "200 °C": 108.8, "300 °C": 101.3, "400 °C": 93.8}, "paths": [{"whole_spin": "singlet", "tries": 144, "path": "The lowest found. A lower one may exist.", "stages": [{"imaginary_mode_cm-1": "1157i", "enthalpy_over_the_free_reactants_at_298_K_kJ_mol": {"ωB97M-V": 122.0, "PW6B95-D3(BJ)": 120.0, "PBE0-D3(BJ)": 103.7, "r²SCAN-D4": 105.7, "range": "18.3 kJ/mol, 16% of their mean size", "signs": "agree"}, "of_which_zero_point_kJ_mol": -3.8, "entropy_at_298_K_J_mol_K": -138.5, "parting": ["Cu–O 2.09 Å, order 0.30; summed over that group's 2 donor atoms, 0.36", "H–Si 1.98 Å, order 0.21"], "forming": ["Cu–Si 2.34 Å, order 0.81", "H–O 1.21 Å, order 0.39"], "other_bonds_between_the_two": ["Cu–H 1.80 Å, order 0.17"], "charge_on_the_first_reactants_atoms_e": 0.2, "structure_Å": "Cu 0.00 0.00 0.00; C -2.02 -1.22 0.84; H -2.56 -0.35 1.24; C -0.93 -1.63 1.53; H -0.69 -1.09 2.45; C -0.01 -2.78 1.20; H -0.36 -3.69 1.72; H 0.98 -2.55 1.63; C 0.18 -3.11 -0.30; H 1.05 -3.78 -0.39; H -0.68 -3.69 -0.68; C 0.41 -1.91 -1.19; H 1.44 -1.69 -1.46; C -0.56 -1.16 -1.80; H -0.22 -0.41 -2.53; C -2.06 -1.32 -1.72; H -2.40 -1.96 -2.55; H -2.50 -0.33 -1.90; C -2.61 -1.87 -0.39; H -3.70 -1.70 -0.38; H -2.48 -2.96 -0.33; O -1.25 1.57 -0.61; C -1.11 2.79 -0.48; C -0.60 3.54 0.62; H -0.59 4.62 0.52; C -0.29 3.00 1.86; O -0.19 1.78 2.21; C -0.07 3.96 3.04; F -0.98 3.74 4.00; F 1.15 3.76 3.58; F -0.15 5.26 2.69; C -1.65 3.60 -1.70; F -1.45 4.92 -1.60; F -1.05 3.17 -2.82; F -2.97 3.39 -1.82; Si 2.15 0.46 0.80; H 2.92 0.18 -0.45; H 0.37 1.09 1.38; H 2.68 1.78 1.28; H 2.63 -0.54 1.80"}], "lowest_complexes_found": [{"what": "the products' complex", "enthalpy_over_the_free_reactants_at_298_K_kJ_mol": {"ωB97M-V": 98.0, "PW6B95-D3(BJ)": 94.2, "PBE0-D3(BJ)": 82.0, "r²SCAN-D4": 81.3, "range": "16.7 kJ/mol, 19% of their mean size", "signs": "agree"}, "entropy_at_298_K_J_mol_K": -159.2, "parting": ["Cu–O 2.02 Å, order 0.44", "H–Si 4.85 Å, order 0.00"], "forming": ["Cu–Si 2.30 Å, order 0.80", "H–O 0.99 Å, order 0.89"], "other_bonds_between_the_two": ["C–Si 3.12 Å, order 0.16"], "charge_on_the_first_reactants_atoms_e": 0.13}]}], "rates": {"°C": [100, 200, 300, 400], "log10_rate_constant_cm3_per_molecule_and_s": {"ωB97M-V": [-30.8, -27.1, -24.6, -22.9], "PW6B95-D3(BJ)": [-30.5, -26.9, -24.5, -22.7], "PBE0-D3(BJ)": [-28.3, -25.1, -23.0, -21.5], "r²SCAN-D4": [-28.7, -25.3, -23.2, -21.6], "range": [2.5, 2.0, 1.6, 1.4]}, "ωB97M-V_log10_chance_per_collision": [-21.4, -17.8, -15.3, -13.6], "ωB97M-V_limited_at_300_°C_by": "a saddle", "ωB97M-V_tunnelling_factor_at_the_highest_saddle": [1.0, 1.0, 1.0, 1.0]}, "run_times": ["search over shapes, conformers and spins, with the learned potential OrbMol-v2, 2 runs (25 to 35 atoms): 66 to 229 s each on 16 vCPUs (AMD EPYC).", "ωB97X-D3(BJ) relaxations and vibrations, and single points in four functionals, in PySCF (35 atoms): 11,133 s on 32 vCPUs (Intel Xeon).", "search over shapes, conformers and spins, with the learned potential OrbMol-v2, 2 runs (5 to 15 atoms): 13 to 52 s each on 4 vCPUs (AMD EPYC, Intel Xeon).", "ωB97X-D3(BJ) relaxations and vibrations, and single points in four functionals, in PySCF (5 atoms): 24 s on 4 vCPUs (AMD EPYC).", "ωB97X-D3(BJ) relaxations and vibrations, and single points in four functionals, in PySCF (25 atoms): 2,871 s on 8 vCPUs (Intel Xeon).", "ωB97X-D3(BJ) relaxations and vibrations, and single points in four functionals, in PySCF (15 atoms): 933 s on 16 vCPUs (Intel Xeon).", "search for a reaction's path, with the learned potential OrbMol-v2, 2 runs (40 atoms): 1,642 to 3,610 s each on 16 vCPUs (AMD EPYC, Intel Xeon).", "ωB97X-D3(BJ) saddle search and vibrations, and single points in four functionals, in PySCF (40 atoms): 17,101 s on 32 vCPUs (Intel Xeon).", "ωB97X-D3(BJ) relaxation of a complex, its vibrations, and single points in four functionals, in PySCF (40 atoms): 31,204 s on 32 vCPUs (AMD EPYC)."]}